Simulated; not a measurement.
{"formula": "Bi6ScNb3O18", "space_group": "P1", "property": "Bader charges", "method": {"name": "r²SCAN, with Bader's analysis of the density", "program": "our DFT code", "known_error": "In our tests on over 100 crystals, our DFT code's and VASP's mean charges of an element differed by 0.01 e in the median, and by about 0.3 e at most, in perchlorates, where our DFT code's match a calculation with all the electrons."}, "notes": ["Sites are numbered by element in the order of the structure's list, and are given only where an element's atoms differ by 0.05 e or more.", "A Bader charge is not an oxidation state: in a salt it's usually smaller, and in an alloy it also counts how the atoms share the space.", "Our own script averages the atoms' charges, and gives any maximum of the density on a bond between two like atoms of a non-metal or metalloid to those atoms.", "The values leave out spin–orbit coupling."], "values": {"mean_charges_e": {"Bi": 1.98, "Sc": 2.11, "Nb": 2.83, "O": -1.25}, "charges_of_unlike_sites_e": {"Bi1": 1.96, "Bi2": 1.98, "Bi3": 2.01, "Bi4": 1.96, "Bi5": 1.99, "Bi6": 2.0, "O1": -1.18, "O2": -1.28, "O3": -1.3, "O4": -1.23, "O5": -1.23, "O6": -1.32, "O7": -1.3, "O8": -1.23, "O9": -1.23, "O10": -1.27, "O11": -1.29, "O12": -1.31, "O13": -1.19, "O14": -1.23, "O15": -1.23, "O16": -1.24, "O17": -1.25, "O18": -1.18}, "mean_basin_volumes_Å3": {"Bi": 18.6, "Sc": 8.6, "Nb": 9.3, "O": 13.5}}, "structure": {"cell": {"a": 5.476, "b": 5.544, "c": 13.185, "alpha": 90.17, "beta": 101.79, "gamma": 90.32}, "sites": [["Bi", "1a", 0, 0, 0], ["Bi", "1a", 0.0317, 0.5111, 0.1928], ["Bi", "1a", 0.2593, 0.5137, 0.608], ["Bi", "1a", 0.436, 0.4673, 0.9967], ["Bi", "1a", 0.5877, 0.9864, 0.1987], ["Bi", "1a", 0.7403, 0.013, 0.6084], ["Sc", "1a", 0.3303, 0.0721, 0.7713], ["Nb", "1a", 0.1632, 0.0605, 0.4245], ["Nb", "1a", 0.6621, 0.5616, 0.4254], ["Nb", "1a", 0.8391, 0.5747, 0.7738], ["O", "1a", 0.0181, 0.0687, 0.2858], ["O", "1a", 0.0147, 0.3102, 0.7222], ["O", "1a", 0.0867, 0.7913, 0.7222], ["O", "1a", 0.2358, 0.2785, 0.099], ["O", "1a", 0.2644, 0.7705, 0.0996], ["O", "1a", 0.3254, 0.1157, 0.5934], ["O", "1a", 0.3349, 0.1011, 0.9215], ["O", "1a", 0.3681, 0.3761, 0.4198], ["O", "1a", 0.4535, 0.8793, 0.4226], ["O", "1a", 0.5232, 0.406, 0.7612], ["O", "1a", 0.6506, 0.8886, 0.7609], ["O", "1a", 0.6597, 0.6135, 0.5897], ["O", "1a", 0.6631, 0.5993, 0.2859], ["O", "1a", 0.7423, 0.2771, 0.1003], ["O", "1a", 0.7749, 0.7751, 0.1024], ["O", "1a", 0.9036, 0.3138, 0.4636], ["O", "1a", 0.9621, 0.8127, 0.4681], ["O", "1a", 0.9676, 0.5705, 0.9127]], "relaxed_in": "r²SCAN", "starting_structure": "a guess, made by putting other elements into another crystal's structure, and relaxing or resizing it with learned potentials"}, "ground_state": {"method": "r²SCAN", "program": "our DFT code", "energy_above_hull_meV_per_atom": 0, "magnetic_order": "none"}, "notes_on_the_results": {"notes": ["The remaining notes are on the crystal's structure and ground state.", "Without spin–orbit coupling, a wide gap in r²SCAN of an oxide of Bi is typically within about 10% of the measured edge of absorption."]}, "run_times": {"this_property": ["Our DFT code, r²SCAN single point with Bader charges (28 atoms, 112 k-points): 47 s on 16 vCPUs (AMD EPYC)."]}}